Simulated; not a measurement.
{"material": "P6₃/mmc Lu(0001) on Ia-3 Gd₂O₃(110)", "family": "metals on semiconductors and insulators", "design": {"substrate": "Gd2O3", "film": "Lu", "fit": 1}, "method": "One abrupt interface between two stoichiometric slabs in vacuum, at 0 K, with the film strained to the substrate. Indices are on the axes of each space group's standard setting. Each crystal was relaxed beforehand in r²SCAN+rVV10 in VASP. The learned potential PET-MAD ranked its faces and endings, and with D3 chose the arrangement, and but for magnetic metals and some other magnets set the film's thinning and inner displacements and each slab's far face, which DFT holds as they are. r²SCAN+rVV10 in our DFT code (PAW, 480 eV, dipole correction) relaxed up to 6 Å on each side of the interface, and the same atoms of each slab alone, for up to three pairs of endings. The values are those of the pair with the highest work of separation less the cost of its two cuts, which is the potential's less what the bare slabs gain in DFT. Band edges are those of the unstrained bulk crystals in HSE06, plus any spin–orbit shift from r²SCAN in VASP, lined up by the atoms' potentials in each slab's middle, and followed to the interface along any field there.", "check_against_measurements": {"summary": "The barriers were compared with published measurements on 249 pairs, whatever face was measured and with a pair's two barriers related by its measured gap, and were 0.45 eV off for electrons and 0.53 for holes (root mean square), with the largest misses on wide gaps. Their differences between two substrates under one metal beat predicting none, though for electrons only narrowly without the gaps of over 5 eV, but those between two metals on one substrate didn't: they were 0.44 eV off against 0.38, though 70% of those measured at 0.2 eV or more had the right sign. The works were compared with those of 62 pairs, mostly from liquid drops on ceramics or glass and then raised by 28% (the median by which the solid metals' calculated surface energies exceed their liquids' measured surface tensions), and were 0.76 J/m² too high on average, most of all on nitrides, SiC and diamond, and their differences were worse than predicting none (1.04 against 0.54 J/m²). The dipole is unchecked. Where two metals' barriers were calculated to differ by 0.65 eV or more, the measured difference was typically a third of that, so a ranking of metals is the calculation's, and may not hold in real contacts. The 25 electron barriers that were calculated at 0.6 eV or less, with 1.5 eV or more for holes, were 0.5 eV too low on average. About a fifth of the library was added after this comparison: most of its magnets, ordered alloys and semimetals, every crystal of over 24 atoms, and those with Pr, Nd or a noble gas. Eleven electron barriers with those metals, seven of them Cr's, were then 0.77 eV off, or 0.43 without Cr on BN, which was 2.2 eV too low. Three more were stopped unfinished.", "properties": {"electron barrier": {"bar": "missed, with an error in a change of substrate of 0.63 eV, against a bar of 0.40 and 1.31 for predicting no change", "least_change_taken_as_resolved": "0.65 eV"}, "hole barrier": {"bar": "missed, with an error in a change of substrate of 0.80 eV, against a bar of 0.40 and 1.71 for predicting no change", "least_change_taken_as_resolved": "0.8 eV"}}, "failed": {"a barrier's change between two metals on one substrate": "an error of 0.44 eV, against a bar of 0.40 and 0.38 for predicting no change", "work of separation": "an error in a change of 1.04 J/m², against a bar of 0.45 and 0.54 for predicting no change"}}, "known_limit": "Against measurements of liquid metals on crystals with a gap, this method's works of separation did worse than predicting no change. They are those of ideal, clean faces, and can be many times the measured ones, above all on diamond, SiC and nitrides. Where our DFT code holds a lanthanide's 4f shell in the core, it uses pslibrary's PAW files with an added f projector. That projector was set by agreement with VASP, so a repeat in VASP isn't wholly independent.", "warnings": ["The 4f electrons of Gd and Lu are held in the core, as for a trivalent atom, by pslibrary's PAW files with an added f projector that was set by agreement with VASP.", "Only those faces of Gd₂O₃ that have small cells were tried, so it may have one of lower energy.", "Nothing tests how far the two crystals would react in time, or whether this interface could be grown. Other faces, endings or oxygen contents can give very different values."], "caution": "Some of these results are doubtful; see the notes after them.", "substrate": {"formula": "Gd2O3", "space_group": "Ia-3", "lattice_lengths_A": [10.717, 10.717, 10.717], "face": "(110)", "cells_in_the_ending": 1, "outer_planes_before_relaxing": "Gd₃O₃, GdO₃ at 0.4 Å, GdO₃ at 1.9 Å, Gd₃O₂ at 2.2 Å", "on_the_relaxed_bare_face": "each element's outermost atom lies at a depth of 0.0 Å for O and 0.0 Å for Gd", "hse06_gap_eV": 5.39, "r2scan_rvv10_gap_without_spin_orbit_coupling_eV": 4.34, "spin_orbit_coupling_included": true, "bare_ionisation_energy_eV": 5.69, "bare_electron_affinity_eV": 0.29}, "film": {"formula": "Lu", "space_group": "P6_3/mmc", "lattice_lengths_A": [3.5, 3.5, 5.46], "face": "(0001)", "cells_in_the_ending": 1, "outer_planes_before_relaxing": "Lu, Lu at 2.7 Å", "note": "The lattice lengths are the unstrained crystal's, and the bare levels the strained film's.", "bare_work_function_eV": 3.52}, "fit": "15 cells of Lu(0001) on 2 of Gd₂O₃(110), with [4-510] along [1-1-1], in 162.4 Å² and 275 atoms; the film is strained by +2.1% and +0.0% in the plane and −0.5% along its normal", "values": {"electron_barrier_eV": 0.86, "hole_barrier_eV": 4.53, "work_of_separation_J_per_m2": 1.97, "shortest_distance_across_A": 2.07, "interface_dipole_eV": 2.36}, "standard_errors": {"work_of_separation_J_per_m2": 0.01, "electron_barrier_eV": 0.06, "hole_barrier_eV": 0.06, "interface_dipole_eV": 0.04, "shortest_distance_across_A": 0.01}, "definitions": {"electron_barrier_eV": "The substrate's conduction edge less the Fermi level.", "hole_barrier_eV": "The Fermi level less the substrate's valence edge.", "work_of_separation_J_per_m2": "The energy to part the interface into two relaxed slabs, with the film still strained.", "shortest_distance_across_A": "The shortest distance between an atom of the substrate and one of the film.", "interface_dipole_eV": "How far joining raises the film's levels against the substrate's, from where a common vacuum level puts them.", "standard_errors": "Rough allowances for tied endings, a field in a slab, charge in r²SCAN's bands or a semimetal's gap on the k-mesh. They aren't statistical, and leave out the method's own error."}, "search": ["the learned potential PET-MAD, with D3's dispersion, relaxed 32 placings of 2 pairs of endings, and has a work of separation of 1.89 J/m² for this one", "Gd₂O₃ ends, before relaxing and in one cell of its face, in Gd₃O₃, GdO₃ at 0.4 Å, GdO₃ at 1.9 Å, Gd₃O₂ at 2.2 Å", "Lu ends, before relaxing and in one cell of its face, in Lu, Lu at 2.7 Å", "the potential has no spin, and was given Y in place of Gd"], "other_endings": ["in the same DFT with Gd₂O₃ ending in GdO₃, Gd₃O₂ at 0.4 Å, O at 0.6 Å, Gd₃O₃ at 2.1 Å, which ranks 0.03 J/m² behind: electron barrier 0.73 eV, hole barrier 4.66 eV, dipole +2.28 eV and work of separation 1.94 J/m², with a bare ionisation energy of 5.90 eV for Gd₂O₃ and Lu–O nearest across (its joined cell's furthest atom, of Lu, moved 2.63 Å; less sure, for a field in a slab, a rearranged joined cell and a slab that may have changed form)", "another pair of endings ties with the first, in this ranking or in the potential's alone, so its values could have come first"], "bonding": "shortest distance across 2.07 Å (Lu–O, the film's atom first); contacts within 1.17 times their covalent radii and 0.7 Å of both atoms' shortest: Lu–O 7.4 per nm² at 2.07–2.17 Å, Lu–Gd 4.3 per nm² at 3.20–3.46 Å", "structure": {"cell_A": [[9.281, 0.0, 0.0], [3.094, 17.5, 0.0], [0.0, 0.0, 44.8]], "symbols": "O Gd O O Gd Gd O O Gd O Gd O O O Gd Gd O O O Gd O Gd O O Gd Gd O O Gd O Gd O O O Gd Gd O O O Gd O Gd O O Gd Gd O O Gd O Gd O O O Gd Gd O O O Gd O Gd O O Gd Gd O O Gd O Gd O O O Gd Gd O O O Gd O Gd O O Gd Gd O O Gd O Gd O O O Gd Gd O O O Gd O Gd O O Gd Gd O O Gd O Gd O O O Gd Gd O O O Gd O Gd O O Gd Gd O O Gd O Gd O O O Gd Gd O O O Gd O Gd O O Gd Gd O O Gd O Gd O O O Gd Gd O O O Gd O Gd O O Gd Gd O O Gd O Gd O O O Gd Gd O O O Gd O Gd O O Gd Gd O O Gd O Gd O O O Gd Gd O O O Gd Lu Lu Lu Lu Lu Lu Lu Lu Lu Lu Lu Lu Lu Lu Lu Lu Lu Lu Lu Lu Lu Lu Lu Lu Lu Lu Lu Lu Lu Lu Lu Lu Lu Lu Lu Lu Lu Lu Lu Lu Lu Lu Lu Lu Lu Lu Lu Lu Lu Lu Lu Lu Lu Lu Lu Lu Lu Lu Lu Lu Lu Lu Lu Lu Lu Lu Lu Lu Lu Lu Lu Lu Lu Lu Lu", "substrate_atoms": 200, "positions_from_the_learned_potential_A": [[0.88, 4.3, 7.19], [4.34, 0.21, 7.39], [3.85, 2.33, 7.26], [6.72, 5.98, 7.42], [1.56, 2.26, 7.57], [4.66, 6.6, 7.58], [2.48, 7.08, 7.47], [8.64, 2.02, 7.77], [8.04, 4.23, 7.73], [2.29, 0.02, 7.79], [1.75, 5.41, 8.89], [5.31, 7.93, 9.1], [5.32, 0.85, 9.18], [4.09, 5.29, 9.16], [4.47, 3.04, 9.27], [7.53, 7.35, 9.18], [6.68, 3.42, 9.4], [2.13, 3.16, 9.47], [8.82, 5.47, 9.41], [7.56, 1.28, 9.5], [8.54, 8.64, 10.81], [4.43, 6.73, 10.94], [2.1, 6.54, 10.89], [8.81, 2.34, 11.07], [7.74, 4.38, 11.15], [4.63, 0.0, 11.16], [6.66, 6.42, 11.21], [4.1, 2.22, 11.39], [1.75, 2.04, 11.38], [6.93, 0.08, 11.47], [7.93, 7.52, 12.75], [6.68, 3.27, 12.82], [4.1, 5.64, 12.84], [8.79, 5.32, 12.92], [1.74, 5.74, 12.99], [7.93, 1.37, 12.99], [2.08, 3.5, 13.06], [10.14, 7.94, 13.14], [0.86, 0.82, 13.15], [4.45, 3.42, 13.23], [3.95, 8.74, 14.56], [7.54, 4.51, 14.65], [6.93, 6.8, 14.66], [3.83, 1.87, 14.79], [4.64, 6.56, 14.88], [1.55, 2.19, 14.88], [8.54, 2.5, 14.98], [2.35, 6.32, 15.11], [1.74, 8.61, 15.12], [5.33, 4.38, 15.2], [7.93, 0.96, 16.54], [2.24, 3.55, 16.61], [8.43, 5.19, 16.62], [1.01, 0.88, 16.71], [7.54, 7.38, 16.78], [4.45, 3.01, 16.78], [9.77, 7.81, 16.85], [5.18, 7.49, 16.93], [5.7, 1.11, 16.94], [1.35, 5.61, 17.02], [5.45, 4.3, 18.35], [1.35, 2.32, 18.43], [8.27, 2.14, 18.45], [2.6, 6.7, 18.58], [4.64, 0.0, 18.67], [7.73, 4.38, 18.67], [3.58, 2.05, 18.77], [7.2, 6.61, 18.9], [4.83, 6.43, 18.91], [10.02, 4.45, 18.99], [4.83, 3.14, 20.27], [9.76, 7.65, 20.41], [1.0, 1.29, 20.4], [5.7, 0.96, 20.5], [7.92, 1.37, 20.48], [1.74, 5.76, 20.49], [5.19, 7.85, 20.66], [7.05, 3.57, 20.72], [3.95, 5.17, 20.72], [7.54, 7.79, 20.74], [0.83, 4.39, 22.15], [4.44, 0.13, 22.17], [3.83, 2.42, 22.21], [6.96, 6.23, 22.4], [1.55, 2.18, 22.39], [4.63, 6.53, 22.38], [2.38, 6.88, 22.48], [8.57, 1.98, 22.59], [7.93, 4.21, 22.63], [2.22, 0.04, 22.69], [1.74, 5.32, 23.97], [5.24, 7.81, 24.17], [5.29, 0.85, 24.26], [4.0, 5.25, 24.23], [4.43, 3.04, 24.25], [7.56, 7.4, 24.23], [6.68, 3.38, 24.32], [2.12, 3.08, 24.48], [8.78, 5.39, 24.84], [7.53, 1.14, 24.3], [7.06, 13.05, 7.19], [10.53, 8.96, 7.39], [10.04, 11.08, 7.26], [3.62, 14.73, 7.42], [7.75, 11.01, 7.57], [10.85, 15.35, 7.58], [8.67, 15.83, 7.47], [5.54, 10.77, 7.77], [4.95, 12.98, 7.73], [8.47, 8.77, 7.79], [7.94, 14.16, 8.89], [11.5, 16.68, 9.1], [2.23, 9.6, 9.18], [10.27, 14.04, 9.16], [10.66, 11.79, 9.27], [4.44, 16.1, 9.18], [3.59, 12.17, 9.4], [8.32, 11.91, 9.47], [5.72, 14.22, 9.41], [4.47, 10.03, 9.5], [5.45, 17.39, 10.81], [10.62, 15.48, 10.94], [8.28, 15.29, 10.89], [5.72, 11.09, 11.07], [4.65, 13.13, 11.15], [10.82, 8.75, 11.16], [3.57, 15.17, 11.21], [10.28, 10.97, 11.39], [7.94, 10.79, 11.38], [3.84, 8.83, 11.47], [4.83, 16.27, 12.75], [3.58, 12.02, 12.82], [10.29, 14.39, 12.84], [5.7, 14.07, 12.92], [7.93, 14.49, 12.99], [4.83, 10.12, 12.99], [8.27, 12.25, 13.06], [7.04, 16.69, 13.14], [7.04, 9.57, 13.15], [10.63, 12.17, 13.23], [10.14, 17.49, 14.56], [4.45, 13.26, 14.65], [3.83, 15.55, 14.66], [10.02, 10.62, 14.79], [10.83, 15.31, 14.88], [7.73, 10.94, 14.88], [5.45, 11.25, 14.98], [8.54, 15.07, 15.11], [7.93, 17.36, 15.12], [11.52, 13.13, 15.2], [4.83, 9.71, 16.54], [8.43, 12.3, 16.61], [5.33, 13.94, 16.62], [7.2, 9.63, 16.71], [4.45, 16.13, 16.78], [10.63, 11.76, 16.78], [6.68, 16.56, 16.85], [11.36, 16.24, 16.93], [2.6, 9.86, 16.94], [7.54, 14.36, 17.02], [2.35, 13.05, 18.35], [7.54, 11.07, 18.43], [5.18, 10.89, 18.45], [8.79, 15.45, 18.58], [10.83, 8.75, 18.67], [4.64, 13.13, 18.67], [9.77, 10.8, 18.77], [4.1, 15.36, 18.9], [11.02, 15.18, 18.91], [6.93, 13.2, 18.99], [11.02, 11.89, 20.25], [6.68, 16.43, 20.4], [7.19, 9.97, 20.38], [2.61, 9.68, 20.49], [4.82, 10.09, 20.47], [7.93, 14.51, 20.49], [11.36, 16.65, 20.61], [3.94, 12.28, 20.67], [10.15, 13.94, 20.7], [4.45, 16.57, 20.69], [7.07, 13.13, 22.09], [10.61, 8.87, 22.17], [9.99, 11.13, 22.13], [3.84, 15.04, 22.27], [7.73, 10.93, 22.36], [10.81, 15.31, 22.34], [8.55, 15.66, 22.47], [5.47, 10.71, 22.56], [4.86, 13.01, 22.54], [8.38, 8.75, 22.75], [7.88, 14.11, 23.99], [11.49, 16.56, 24.14], [2.15, 9.63, 24.19], [10.22, 14.03, 24.12], [10.67, 11.85, 24.14], [4.46, 16.19, 24.12], [3.65, 12.17, 24.22], [8.28, 11.87, 24.37], [5.6, 14.24, 24.37], [4.4, 9.94, 24.28], [10.2, 5.95, 37.61], [1.59, 4.03, 35.0], [10.2, 5.94, 32.3], [1.61, 4.05, 29.47], [9.83, 6.06, 26.88], [10.82, 9.45, 37.61], [2.21, 7.53, 35.0], [10.82, 9.44, 32.3], [2.4, 7.62, 29.27], [10.72, 9.03, 26.15], [4.22, 7.12, 37.61], [4.89, 5.2, 35.0], [4.22, 7.11, 32.3], [5.07, 5.33, 29.21], [4.34, 6.69, 25.85], [11.44, 12.95, 37.61], [2.83, 11.03, 35.0], [11.44, 12.94, 32.3], [2.86, 11.0, 29.92], [10.8, 12.14, 27.5], [4.84, 10.62, 37.61], [5.51, 8.7, 35.0], [4.84, 10.61, 32.3], [5.6, 8.69, 29.93], [4.45, 10.03, 27.5], [7.52, 8.29, 37.61], [8.19, 6.37, 35.0], [7.52, 8.28, 32.3], [8.34, 6.31, 29.74], [7.14, 7.92, 27.43], [12.06, 16.45, 37.61], [3.45, 14.53, 35.0], [12.06, 16.44, 32.3], [3.31, 14.5, 29.22], [10.81, 15.27, 25.82], [5.46, 14.12, 37.61], [6.13, 12.2, 35.0], [5.46, 14.11, 32.3], [6.12, 12.22, 29.33], [4.62, 13.15, 25.97], [8.14, 11.79, 37.61], [8.81, 9.87, 35.0], [8.14, 11.78, 32.3], [8.93, 9.87, 29.36], [7.72, 11.13, 26.27], [9.58, 2.45, 37.61], [0.97, 0.53, 35.0], [9.58, 2.44, 32.3], [0.92, 0.64, 29.8], [8.26, 0.79, 27.41], [2.98, 0.12, 37.61], [6.75, 15.7, 35.0], [2.98, 0.11, 32.3], [6.61, 15.71, 29.89], [5.11, 16.64, 27.38], [8.76, 15.29, 37.61], [9.43, 13.37, 35.0], [8.76, 15.28, 32.3], [9.35, 13.3, 29.89], [7.92, 14.48, 27.45], [3.6, 3.62, 37.61], [4.27, 1.7, 35.0], [3.6, 3.61, 32.3], [4.19, 1.63, 29.2], [1.64, 2.35, 26.4], [6.28, 1.29, 37.61], [10.05, 16.87, 35.0], [6.28, 1.28, 32.3], [9.8, 16.65, 29.46], [4.95, 0.07, 26.22], [6.9, 4.79, 37.61], [7.57, 2.87, 35.0], [6.9, 4.78, 32.3], [7.56, 2.96, 29.58], [7.35, 4.18, 26.18]], "relaxed_positions_A": [[0.88, 4.3, 7.19], [4.34, 0.21, 7.39], [3.85, 2.33, 7.26], [6.72, 5.98, 7.42], [1.56, 2.26, 7.57], [4.66, 6.6, 7.58], [2.48, 7.08, 7.47], [8.64, 2.02, 7.77], [8.04, 4.23, 7.73], [2.29, 0.02, 7.79], [1.75, 5.41, 8.89], [5.31, 7.93, 9.1], [5.32, 0.85, 9.18], [4.09, 5.29, 9.16], [4.47, 3.04, 9.27], [7.53, 7.35, 9.18], [6.68, 3.42, 9.4], [2.13, 3.16, 9.47], [8.82, 5.47, 9.41], [7.56, 1.28, 9.5], [8.54, 8.64, 10.81], [4.43, 6.73, 10.94], [2.1, 6.54, 10.89], [8.81, 2.34, 11.07], [7.74, 4.38, 11.15], [4.63, 0.0, 11.16], [6.66, 6.42, 11.21], [4.1, 2.22, 11.39], [1.75, 2.04, 11.38], [6.93, 0.08, 11.47], [7.93, 7.52, 12.75], [6.68, 3.27, 12.82], [4.1, 5.64, 12.84], [8.79, 5.32, 12.92], [1.74, 5.74, 12.99], [7.93, 1.37, 12.99], [2.08, 3.5, 13.06], [10.14, 7.94, 13.14], [0.86, 0.82, 13.15], [4.45, 3.42, 13.23], [3.95, 8.74, 14.56], [7.54, 4.51, 14.65], [6.93, 6.8, 14.66], [3.83, 1.87, 14.79], [4.64, 6.56, 14.88], [1.55, 2.19, 14.88], [8.54, 2.5, 14.98], [2.35, 6.32, 15.11], [1.74, 8.61, 15.12], [5.33, 4.38, 15.2], [7.93, 0.96, 16.54], [2.24, 3.55, 16.61], [8.43, 5.19, 16.62], [1.01, 0.88, 16.71], [7.54, 7.38, 16.78], [4.45, 3.01, 16.78], [9.77, 7.81, 16.85], [5.18, 7.49, 16.93], [5.7, 1.11, 16.94], [1.35, 5.61, 17.02], [5.45, 4.3, 18.35], [1.35, 2.32, 18.43], [8.27, 2.14, 18.45], [2.6, 6.7, 18.58], [4.64, 0.0, 18.67], [7.73, 4.38, 18.67], [3.58, 2.05, 18.77], [7.2, 6.61, 18.9], [4.83, 6.43, 18.91], [10.02, 4.45, 18.99], [4.83, 3.14, 20.34], [9.76, 7.65, 20.41], [1.03, 1.31, 20.44], [5.69, 0.95, 20.52], [7.93, 1.37, 20.55], [1.73, 5.75, 20.56], [5.17, 7.85, 20.66], [7.04, 3.57, 20.72], [3.93, 5.17, 20.72], [7.53, 7.8, 20.8], [0.84, 4.41, 22.2], [4.48, 0.15, 22.29], [3.89, 2.46, 22.34], [6.93, 6.26, 22.41], [1.57, 2.21, 22.52], [4.61, 6.52, 22.47], [2.35, 6.87, 22.52], [8.57, 1.97, 22.64], [7.9, 4.23, 22.71], [2.26, 0.04, 22.76], [1.66, 5.39, 24.11], [5.21, 7.77, 24.27], [5.31, 0.86, 24.4], [3.97, 5.29, 24.35], [4.44, 3.05, 24.46], [7.56, 7.4, 24.32], [6.69, 3.38, 24.42], [2.11, 3.15, 24.59], [8.65, 5.34, 24.67], [7.59, 1.13, 24.39], [7.06, 13.05, 7.19], [10.53, 8.96, 7.39], [10.04, 11.08, 7.26], [3.62, 14.73, 7.42], [7.75, 11.01, 7.57], [10.85, 15.35, 7.58], [8.67, 15.83, 7.47], [5.54, 10.77, 7.77], [4.95, 12.98, 7.73], [8.47, 8.77, 7.79], [7.94, 14.16, 8.89], [11.5, 16.68, 9.1], [2.23, 9.6, 9.18], [10.27, 14.04, 9.16], [10.66, 11.79, 9.27], [4.44, 16.1, 9.18], [3.59, 12.17, 9.4], [8.32, 11.91, 9.47], [5.72, 14.22, 9.41], [4.47, 10.03, 9.5], [5.45, 17.39, 10.81], [10.62, 15.48, 10.94], [8.28, 15.29, 10.89], [5.72, 11.09, 11.07], [4.65, 13.13, 11.15], [10.82, 8.75, 11.16], [3.57, 15.17, 11.21], [10.28, 10.97, 11.39], [7.94, 10.79, 11.38], [3.84, 8.83, 11.47], [4.83, 16.27, 12.75], [3.58, 12.02, 12.82], [10.29, 14.39, 12.84], [5.7, 14.07, 12.92], [7.93, 14.49, 12.99], [4.83, 10.12, 12.99], [8.27, 12.25, 13.06], [7.04, 16.69, 13.14], [7.04, 9.57, 13.15], [10.63, 12.17, 13.23], [10.14, 17.49, 14.56], [4.45, 13.26, 14.65], [3.83, 15.55, 14.66], [10.02, 10.62, 14.79], [10.83, 15.31, 14.88], [7.73, 10.94, 14.88], [5.45, 11.25, 14.98], [8.54, 15.07, 15.11], [7.93, 17.36, 15.12], [11.52, 13.13, 15.2], [4.83, 9.71, 16.54], [8.43, 12.3, 16.61], [5.33, 13.94, 16.62], [7.2, 9.63, 16.71], [4.45, 16.13, 16.78], [10.63, 11.76, 16.78], [6.68, 16.56, 16.85], [11.36, 16.24, 16.93], [2.6, 9.86, 16.94], [7.54, 14.36, 17.02], [2.35, 13.05, 18.35], [7.54, 11.07, 18.43], [5.18, 10.89, 18.45], [8.79, 15.45, 18.58], [10.83, 8.75, 18.67], [4.64, 13.13, 18.67], [9.77, 10.8, 18.77], [4.1, 15.36, 18.9], [11.02, 15.18, 18.91], [6.93, 13.2, 18.99], [11.01, 11.88, 20.33], [6.7, 16.43, 20.43], [7.19, 10.0, 20.4], [2.59, 9.68, 20.51], [4.82, 10.1, 20.54], [7.94, 14.51, 20.57], [11.38, 16.64, 20.62], [3.94, 12.3, 20.69], [10.14, 13.95, 20.73], [4.46, 16.58, 20.78], [7.06, 13.15, 22.17], [10.61, 8.88, 22.27], [9.99, 11.15, 22.22], [3.87, 15.07, 22.36], [7.73, 10.94, 22.48], [10.83, 15.33, 22.46], [8.54, 15.64, 22.54], [5.44, 10.7, 22.64], [4.83, 13.02, 22.64], [8.38, 8.74, 22.78], [7.87, 14.13, 24.14], [11.54, 16.49, 24.33], [2.12, 9.62, 24.3], [10.21, 14.07, 24.25], [10.68, 11.87, 24.3], [4.54, 16.2, 24.31], [3.65, 12.17, 24.32], [8.25, 11.86, 24.49], [5.57, 14.18, 24.53], [4.38, 9.9, 24.4], [10.31, 6.0, 37.83], [1.7, 4.08, 35.22], [10.31, 5.99, 32.52], [1.71, 4.02, 29.73], [10.17, 6.06, 27.29], [10.93, 9.5, 37.83], [2.32, 7.58, 35.22], [10.92, 9.49, 32.52], [2.47, 7.68, 29.56], [10.72, 9.02, 26.22], [4.33, 7.17, 37.83], [5.0, 5.25, 35.22], [4.32, 7.15, 32.52], [5.12, 5.34, 29.34], [4.41, 6.67, 25.94], [11.54, 13.0, 37.83], [2.94, 11.08, 35.22], [11.54, 12.99, 32.52], [2.96, 11.08, 30.11], [10.76, 12.1, 27.65], [4.94, 10.67, 37.83], [5.62, 8.75, 35.22], [4.94, 10.65, 32.52], [5.71, 8.71, 30.1], [4.48, 9.97, 27.63], [7.63, 8.33, 37.83], [8.3, 6.41, 35.22], [7.62, 8.32, 32.52], [8.4, 6.36, 30.0], [7.32, 7.9, 27.54], [12.16, 16.5, 37.83], [3.55, 14.58, 35.22], [12.16, 16.49, 32.52], [3.37, 14.53, 29.28], [10.83, 15.23, 25.94], [5.56, 14.17, 37.83], [6.24, 12.25, 35.22], [5.56, 14.15, 32.52], [6.16, 12.2, 29.48], [4.57, 13.08, 26.06], [8.24, 11.83, 37.83], [8.92, 9.91, 35.22], [8.24, 11.82, 32.52], [8.99, 9.89, 29.56], [7.73, 11.13, 26.36], [9.69, 2.5, 37.83], [1.08, 0.58, 35.22], [9.69, 2.49, 32.52], [0.92, 0.64, 30.04], [8.28, 0.8, 27.5], [3.09, 0.16, 37.83], [6.85, 15.75, 35.22], [3.09, 0.15, 32.52], [6.67, 15.76, 30.08], [5.17, 16.8, 27.55], [8.86, 15.33, 37.83], [9.54, 13.41, 35.22], [8.86, 15.32, 32.52], [9.41, 13.36, 30.1], [7.9, 14.49, 27.58], [3.71, 3.67, 37.83], [4.38, 1.75, 35.22], [3.71, 3.65, 32.52], [4.24, 1.64, 29.36], [1.56, 2.48, 26.46], [6.39, 1.33, 37.83], [10.15, 16.91, 35.22], [6.39, 1.32, 32.52], [9.86, 16.66, 29.6], [4.98, 0.06, 26.3], [7.01, 4.83, 37.83], [7.68, 2.91, 35.22], [7.01, 4.82, 32.52], [7.66, 3.0, 29.76], [7.55, 4.27, 26.15]], "largest_force_eV_per_A": 0.117}, "notes_on_the_results": {"warnings": ["The joined cell has rearranged, moving an atom of Lu in Lu by 2.5 Å, and another search could end elsewhere.", "In the joined cell, through much of the slab of Lu, some distances between neighbours have changed by about 0.3 Å beyond any strain, so it may no longer have the structure that is named.", "Relaxation hadn't settled in the joined cell (0.12 eV/Å)."]}, "run_times": ["structure search with the learned potential PET-MAD and D3 (275 atoms): 575 s on 16 vCPUs (AMD EPYC).", "r²SCAN+rVV10 potentials and edges of a bulk crystal in our DFT code (40 atoms): 15 s on 16 vCPUs (AMD EPYC).", "HSE06 band edges of a bulk crystal in our DFT code (40 atoms): 206 s on 60 vCPUs (AMD EPYC).", "r²SCAN+rVV10 relaxation of a slab in our DFT code, 8 runs (75 to 275 atoms): 229 to 19,622 s each on 16 vCPUs (AMD EPYC, Intel Xeon).", "r²SCAN+rVV10 single point of a slab in our DFT code, 2 runs (275 atoms): 2,938 to 3,493 s each on 60 vCPUs (Intel Xeon).", "r²SCAN+rVV10 single point of a slab in our DFT code, 3 runs (75 to 200 atoms): 274 to 2,172 s each on 16 vCPUs (AMD EPYC, Intel Xeon)."]}